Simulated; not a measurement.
{"series": "Adsorption of compounds of Hf on Si₀.₅Ge₀.₅(100)-(2×1), with one Cl on each dimer atom", "what_changes": "the ligands", "about": "These values are gathered from the members' own records, and the series may have further members that aren't given here. A pair of members is compared in the methods that have both. The methods disagree on it if two put it in opposite orders, each by more than any stated margin, and it's otherwise too close to tell if one is within that margin. Signs are counted likewise. A percentage is null where the mean size is within the margin. Agreement between methods doesn't show that they're right.", "quantities": [{"quantity": "adsorption energy, in eV", "methods_and_checks": ["Plane-wave PAW DFT, with one adsorbate in a periodic slab's cell. A learned potential proposed the poses, r²SCAN+rVV10 relaxed the best, and the other functionals took its lowest structure, which they relaxed again on metals and left as it was elsewhere, so another form may be lower in them. Each value is for the lowest structure found in which the adsorbate stays whole, counted from the clean slab and the free adsorbate, and is negative for binding. A member that reacted in every start, or in effect in its lowest structure, is missing. Reactions weren't searched for and no barrier was calculated, so a member with no remark on a lower product may be only metastable too. Members can also differ in their cell, as each one's coverage shows, and unlike surfaces in their slab's thickness and in how fully they're ended."], "members": [{"member": "HfCl4", "note": "0.8 per nm²; no bond to the surface; its class is unchecked against measurements", "r²SCAN+rVV10": -0.36, "rev-vdW-DF2": -0.3, "RPBE-D3": -0.29, "HSE06-D3": -0.46, "ωB97M-V": -0.4}, {"member": "Hf(NMe2)4", "note": "0.8 per nm²; Hf bonded to the surface's Cl at 2.77 Å; the search also met a lower product of a reaction, at -1.11 eV in r²SCAN+rVV10; its class is unchecked against measurements", "r²SCAN+rVV10": -0.7, "rev-vdW-DF2": -0.49, "RPBE-D3": -0.19, "HSE06-D3": -0.71, "ωB97M-V": -0.95}, {"member": "HfCp(NMe2)3", "note": "0.8 per nm²; no bond to the surface; its class is unchecked against measurements; its own record has a doubt", "r²SCAN+rVV10": -0.63, "rev-vdW-DF2": -0.57, "RPBE-D3": -0.57, "HSE06-D3": -0.66}, {"member": "Hf(NEtMe)4", "note": "0.4 per nm²; no bond to the surface; its class is unchecked against measurements; its own record has a doubt. ", "r²SCAN+rVV10": -0.67, "rev-vdW-DF2": -0.61, "RPBE-D3": -0.6, "HSE06-D3": -0.72}], "agreement": {"margin": 0.05, "all methods": {"on_each_member's_sign": {"agree": 4, "disagree": 0}, "on_each_pair's_order": {"agree": 2, "disagree": 2, "too_close_to_tell": 2}}, "rev-vdW-DF2 against r²SCAN+rVV10": {"on_each_member's_sign": {"agree": 4, "disagree": 0}, "on_each_pair's_order": {"agree": 3, "disagree": 1, "too_close_to_tell": 2}, "mean_difference": 0.0975, "mean_absolute_difference_as_percent_of_the_mean_size": 16.5, "mean_absolute_difference_in_changes_between_members_as_percent_of_their_mean_size": 42.5}, "RPBE-D3 against r²SCAN+rVV10": {"on_each_member's_sign": {"agree": 4, "disagree": 0}, "on_each_pair's_order": {"agree": 2, "disagree": 2, "too_close_to_tell": 2}, "mean_difference": 0.178, "mean_absolute_difference_as_percent_of_the_mean_size": 30.1, "mean_absolute_difference_in_changes_between_members_as_percent_of_their_mean_size": 127.4}, "HSE06-D3 against r²SCAN+rVV10": {"on_each_member's_sign": {"agree": 4, "disagree": 0}, "on_each_pair's_order": {"agree": 3, "disagree": 0, "too_close_to_tell": 3}, "mean_difference": -0.0475, "mean_absolute_difference_as_percent_of_the_mean_size": 8.1, "mean_absolute_difference_in_changes_between_members_as_percent_of_their_mean_size": 27.4}, "ωB97M-V against r²SCAN+rVV10": {"on_each_member's_sign": {"agree": 2, "disagree": 0}, "on_each_pair's_order": {"agree": 1, "disagree": 0}, "mean_difference": -0.145, "mean_absolute_difference_as_percent_of_the_mean_size": 27.4, "mean_absolute_difference_in_changes_between_members_as_percent_of_their_mean_size": 61.8}}}]}